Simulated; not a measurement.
{"series": "Adsorption of compounds of Hf on bare AlN(10-10)", "what_changes": "the ligands", "about": "These values are gathered from the members' own records, and the series may have further members that aren't given here. A pair of members is compared in the methods that have both. The methods disagree on it if two put it in opposite orders, each by more than any stated margin, and it's otherwise too close to tell if one is within that margin. Signs are counted likewise. A percentage is null where the mean size is within the margin. Agreement between methods doesn't show that they're right.", "quantities": [{"quantity": "adsorption energy, in eV", "methods_and_checks": ["Plane-wave PAW DFT, with one adsorbate in a periodic slab's cell. A learned potential proposed the poses, r²SCAN+rVV10 relaxed the best, and the other functionals took its lowest structure, which they relaxed again on metals and left as it was elsewhere, so another form may be lower in them. Each value is for the lowest structure found in which the adsorbate stays whole, counted from the clean slab and the free adsorbate, and is negative for binding. A member that reacted in every start, or in effect in its lowest structure, is missing. Reactions weren't searched for and no barrier was calculated, so a member with no remark on a lower product may be only metastable too. Members can also differ in their cell, as each one's coverage shows, and unlike surfaces in their slab's thickness and in how fully they're ended."], "members": [{"member": "HfCl4", "note": "1.1 per nm²; Hf bonded to the surface's N at 2.08 Å; its class is unchecked against measurements", "r²SCAN+rVV10": -5.16, "rev-vdW-DF2": -4.7, "RPBE-D3": -4.64, "HSE06-D3": -5.66, "ωB97M-V": -5.31}, {"member": "Hf(NMe2)4", "note": "0.6 per nm²; Hf bonded to the surface's N at 2.24 Å, with 2 Hf–N bonds much stretched; its class is unchecked against measurements; its own record has a doubt", "r²SCAN+rVV10": -5.75, "rev-vdW-DF2": -5.17, "RPBE-D3": -5.2, "HSE06-D3": -6.2, "ωB97M-V": -6.18}, {"member": "Hf(NEtMe)4", "note": "0.6 per nm²; Hf bonded to the surface's N at 2.23 Å, with 2 Hf–N bonds much stretched; its class is unchecked against measurements; its own record has a doubt", "r²SCAN+rVV10": -5.68, "rev-vdW-DF2": -5.06, "RPBE-D3": -5.13, "HSE06-D3": -6.3, "ωB97M-V": -6.14}], "agreement": {"margin": 0.05, "all methods": {"on_each_member's_sign": {"agree": 3, "disagree": 0}, "on_each_pair's_order": {"agree": 2, "disagree": 1}}, "rev-vdW-DF2 against r²SCAN+rVV10": {"on_each_member's_sign": {"agree": 3, "disagree": 0}, "on_each_pair's_order": {"agree": 3, "disagree": 0}, "mean_difference": 0.553, "mean_absolute_difference_as_percent_of_the_mean_size": 10.0, "mean_absolute_difference_in_changes_between_members_as_percent_of_their_mean_size": 27.1}, "RPBE-D3 against r²SCAN+rVV10": {"on_each_member's_sign": {"agree": 3, "disagree": 0}, "on_each_pair's_order": {"agree": 3, "disagree": 0}, "mean_difference": 0.54, "mean_absolute_difference_as_percent_of_the_mean_size": 9.8, "mean_absolute_difference_in_changes_between_members_as_percent_of_their_mean_size": 5.1}, "HSE06-D3 against r²SCAN+rVV10": {"on_each_member's_sign": {"agree": 3, "disagree": 0}, "on_each_pair's_order": {"agree": 2, "disagree": 1}, "mean_difference": -0.523, "mean_absolute_difference_as_percent_of_the_mean_size": 9.5, "mean_absolute_difference_in_changes_between_members_as_percent_of_their_mean_size": 28.8}, "ωB97M-V against r²SCAN+rVV10": {"on_each_member's_sign": {"agree": 3, "disagree": 0}, "on_each_pair's_order": {"agree": 2, "disagree": 0, "too_close_to_tell": 1}, "mean_difference": -0.347, "mean_absolute_difference_as_percent_of_the_mean_size": 6.3, "mean_absolute_difference_in_changes_between_members_as_percent_of_their_mean_size": 52.5}}}]}